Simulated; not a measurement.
{"series": "Pairs of Be on a site of C with a defect on a site of C in diamond, at the charge 0", "what_changes": "the partner", "about": "These values are gathered from the members' own records, and the series may have further members that aren't given here. A pair of members is compared in the methods that have both. The methods disagree on it if two put it in opposite orders, each by more than any stated margin, and it's otherwise too close to tell if one is within that margin. Signs are counted likewise. A percentage is null where the mean size is within the margin. Agreement between methods doesn't show that they're right.", "quantities": [{"quantity": "the relaxation volume, in Å³", "methods_and_checks": ["Plane-wave PAW DFT, from supercells' stresses, with each method on its own lattice. Against measurements, and as a share of their mean size, HSE06 missed the volumes of 12 dopants in Si, Ge, GaAs and diamond by 20% on average, the pressure shifts of 16 levels in Si, Ge, GaAs and InP by 19%, and the traceless dipoles of 6 defects in Si and diamond by 26%, with every clear sign right. Most of those levels' shifts are largely the band's own. No other host was checked, and so no oxide or nitride."], "members": [{"member": "Al on a site of C", "HSE06": 9.4, "DD-r²SCAN": 9.5, "r²SCAN": 9.7}, {"member": "As on a site of C", "HSE06": 12.7, "DD-r²SCAN": 12.8, "r²SCAN": 13.1}, {"member": "B on a site of C", "HSE06": 6.1, "DD-r²SCAN": 6.1, "r²SCAN": 6.1}, {"member": "Be on a site of C", "HSE06": 5.9, "DD-r²SCAN": 5.9, "r²SCAN": 6.3}, {"member": "Ge on a site of C", "HSE06": 10.9, "DD-r²SCAN": 11.0, "r²SCAN": 11.3}, {"member": "Mg on a site of C", "HSE06": 10.4, "DD-r²SCAN": 10.4, "r²SCAN": 10.6}, {"member": "N on a site of C", "HSE06": 3.2, "DD-r²SCAN": 3.2, "r²SCAN": 3.3}, {"member": "O on a site of C", "HSE06": 4.0, "DD-r²SCAN": 4.1, "r²SCAN": 4.3}, {"member": "S on a site of C", "HSE06": 10.1, "DD-r²SCAN": 10.2, "r²SCAN": 10.4}, {"member": "Si on a site of C", "HSE06": 8.6, "DD-r²SCAN": 8.6, "r²SCAN": 8.9}, {"member": "Sn on a site of C", "HSE06": 15.7, "DD-r²SCAN": 15.8, "r²SCAN": 16.2}, {"member": "a vacancy of C", "HSE06": 0.2, "DD-r²SCAN": 0.5, "HSEsol": 0.0}], "agreement": {"margin": 0.7, "all methods": {"on_each_member's_sign": {"agree": 11, "disagree": 0, "too_close_to_tell": 1}, "on_each_pair's_order": {"agree": 62, "disagree": 0, "too_close_to_tell": 4}}, "DD-r²SCAN against HSE06": {"on_each_member's_sign": {"agree": 11, "disagree": 0, "too_close_to_tell": 1}, "on_each_pair's_order": {"agree": 62, "disagree": 0, "too_close_to_tell": 4}, "mean_difference": 0.075, "mean_absolute_difference_as_percent_of_the_mean_size": 0.9, "mean_absolute_difference_in_changes_between_members_as_percent_of_their_mean_size": 1.7}, "r²SCAN against HSE06": {"on_each_member's_sign": {"agree": 11, "disagree": 0}, "on_each_pair's_order": {"agree": 51, "disagree": 0, "too_close_to_tell": 4}, "mean_difference": 0.291, "mean_absolute_difference_as_percent_of_the_mean_size": 3.3, "mean_absolute_difference_in_changes_between_members_as_percent_of_their_mean_size": 3.7}}}]}